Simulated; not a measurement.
{"material": "amorphous Si₉₁Al₉ oxynitride with 36% N", "family": "silicate, aluminate and oxynitride glasses", "design": {"Al": 9, "Mg": 0, "Sr": 0, "La": 0, "Y": 0, "Sc": 0, "Ta": 0, "Ti": 0, "nitrogen": 36}, "nominal_atomic_percent": {"Si": 34.25, "Al": 3.39, "O": 39.91, "N": 22.45}, "method": "One small cell of this glass, which a learned potential quenched from the melt. r²SCAN in the DFT code relaxed the atoms without spin, in a cell whose volume the potential had set, and HSE06 was run on the result. A gap lies between a cell's highest filled and lowest empty levels at Γ, so tail and defect states count. The formation energy is from the elements' crystals and O₂ and N₂ molecules, with no correction. The quench is many orders of magnitude faster than any real melt's, and the glass has no hydrogen or pores, so a deposited film may be denser or lighter. This composition may crystallise, unmix or lose nitrogen when it is really melted.", "check_against_measurements": "None of these values has been checked against measurements.", "atoms_in_the_cell": {"Al": 2, "N": 18, "O": 32, "Si": 28}, "shows_crystalline_order": false, "formation_energy_ev_per_atom": -2.129, "r2scan_gap_ev": 2.806, "hse06_gap_ev": 3.721, "relaxation": {"converged": true, "steps": 6, "energy_change_ev": -0.138, "largest_force_left_ev_per_angstrom": 0.053}, "structure_from_the_learned_potential": {"cubic_cell_side_angstrom": 10.085, "positions_angstrom": {"Al": [[2.891, 3.236, 9.972], [0.307, 3.427, 0.795]], "N": [[7.8, 6.62, 0.151], [4.892, 0.486, 4.402], [0.836, 4.608, 6.65], [9.662, 8.632, 5.346], [5.851, 8.313, 1.57], [3.038, 6.904, 2.183], [5.367, 3.352, 4.808], [1.196, 3.479, 9.247], [5.484, 3.066, 2.313], [1.988, 9.1, 0.503], [8.006, 7.054, 3.24], [0.886, 9.505, 7.753], [6.184, 1.742, 7.728], [6.299, 4.089, 9.774], [2.18, 9.865, 5.32], [7.285, 0.572, 1.006], [2.82, 9.837, 2.658], [5.767, 5.888, 1.976]], "O": [[5.447, 9.121, 6.563], [9.504, 9.687, 9.917], [7.125, 8.996, 4.757], [6.135, 5.9, 5.177], [3.809, 4.469, 0.673], [1.681, 1.944, 6.912], [3.97, 2.918, 8.644], [8.518, 8.137, 7.801], [1.318, 4.5, 1.726], [2.981, 2.131, 3.824], [5.881, 9.485, 9.057], [4.827, 7.835, 4.049], [8.916, 9.708, 2.975], [3.507, 5.12, 5.935], [0.299, 7.355, 9.385], [3.591, 0.322, 7.765], [3.571, 4.573, 3.229], [7.623, 1.85, 3.584], [9.415, 1.747, 1.419], [1.832, 7.198, 5.849], [4.49, 0.496, 0.701], [8.533, 0.532, 6.787], [8.65, 5.443, 8.268], [5.678, 4.44, 7.263], [8.687, 5.718, 5.604], [8.602, 1.934, 8.95], [8.468, 3.252, 6.804], [8.857, 4.167, 0.619], [7.67, 4.364, 3.636], [1.444, 5.428, 4.101], [2.328, 1.87, 0.856], [1.027, 8.106, 3.335]], "Si": [[5.254, 0.154, 7.732], [1.352, 3.315, 7.655], [6.615, 3.132, 3.614], [5.331, 4.385, 1.184], [2.92, 0.407, 1.098], [7.89, 1.843, 7.467], [7.581, 5.797, 4.386], [5.507, 3.265, 8.38], [8.683, 0.938, 0.099], [5.517, 9.14, 4.896], [2.127, 8.374, 2.149], [1.226, 8.44, 4.946], [4.74, 7.245, 2.495], [9.17, 4.726, 6.759], [8.209, 0.941, 2.421], [2.158, 0.336, 6.963], [9.391, 9.233, 6.915], [0.786, 8.942, 9.401], [1.951, 5.583, 5.628], [5.122, 4.742, 5.773], [4.212, 3.134, 3.535], [8.487, 8.554, 4.058], [3.278, 0.507, 4.115], [5.872, 9.734, 0.597], [8.851, 7.061, 8.955], [2.276, 5.347, 2.678], [7.795, 4.906, 9.839], [7.057, 7.027, 1.691]]}}, "structure_relaxed_by_dft": {"cubic_cell_side_angstrom": 10.085, "positions_angstrom": {"Al": [[2.885, 3.221, 9.991], [0.287, 3.474, 0.8]], "N": [[7.802, 6.629, 0.148], [4.902, 0.486, 4.435], [0.846, 4.596, 6.663], [9.657, 8.632, 5.35], [5.857, 8.32, 1.564], [3.038, 6.9, 2.198], [5.363, 3.352, 4.789], [1.179, 3.445, 9.258], [5.474, 3.057, 2.294], [1.976, 9.105, 0.519], [7.987, 7.069, 3.246], [0.889, 9.518, 7.746], [6.164, 1.755, 7.712], [6.286, 4.098, 9.751], [2.194, 9.85, 5.317], [7.275, 0.589, 1.012], [2.896, 9.795, 2.66], [5.777, 5.883, 1.971]], "O": [[5.475, 9.093, 6.577], [9.495, 9.69, 9.896], [7.142, 9.054, 4.763], [6.144, 5.87, 5.168], [3.808, 4.456, 0.674], [1.729, 1.945, 6.908], [3.932, 2.946, 8.619], [8.525, 8.141, 7.793], [1.309, 4.516, 1.73], [2.969, 2.102, 3.805], [5.915, 9.501, 9.056], [4.862, 7.841, 4.042], [8.905, 9.7, 2.962], [3.497, 5.106, 5.915], [0.299, 7.359, 9.383], [3.605, 0.308, 7.763], [3.569, 4.562, 3.255], [7.62, 1.851, 3.598], [9.404, 1.743, 1.412], [1.813, 7.185, 5.863], [4.493, 0.502, 0.686], [8.52, 0.537, 6.804], [8.662, 5.449, 8.278], [5.653, 4.454, 7.256], [8.683, 5.698, 5.597], [8.597, 1.933, 8.953], [8.465, 3.259, 6.828], [8.827, 4.19, 0.622], [7.667, 4.363, 3.61], [1.434, 5.429, 4.099], [2.348, 1.866, 0.892], [1.037, 8.114, 3.346]], "Si": [[5.265, 0.134, 7.724], [1.365, 3.296, 7.668], [6.604, 3.134, 3.598], [5.324, 4.384, 1.18], [2.936, 0.4, 1.118], [7.869, 1.845, 7.487], [7.571, 5.79, 4.366], [5.476, 3.279, 8.364], [8.668, 0.937, 0.105], [5.533, 9.145, 4.911], [2.141, 8.374, 2.159], [1.23, 8.437, 4.954], [4.738, 7.247, 2.506], [9.186, 4.725, 6.759], [8.203, 0.952, 2.425], [2.181, 0.326, 6.95], [9.393, 9.248, 6.916], [0.795, 8.942, 9.402], [1.95, 5.58, 5.617], [5.117, 4.73, 5.756], [4.202, 3.111, 3.527], [8.478, 8.566, 4.061], [3.302, 0.496, 4.119], [5.866, 9.738, 0.598], [8.848, 7.076, 8.958], [2.288, 5.347, 2.689], [7.771, 4.92, 9.812], [7.047, 7.03, 1.681]]}}, "run_times": ["a learned potential's quench at 7 K/ps in LAMMPS, 4 melts to a run, 4 runs (396 to 401 atoms): 4,879 to 5,026 s each on 4 vCPUs (AMD EPYC).", "a learned potential's quench of 6 small cells in LAMMPS (80 atoms): 250 s on 4 vCPUs (AMD EPYC).", "r²SCAN relaxation, 6 runs (77 to 82 atoms): 13 to 46 s each on 16 vCPUs (AMD EPYC, Intel Xeon).", "r²SCAN single point, 6 runs (77 to 82 atoms): 5 to 6 s each on 16 vCPUs (AMD EPYC).", "HSE06 single point, 6 runs (77 to 82 atoms): 10 to 42 s each on 16 vCPUs (AMD EPYC, Intel Xeon)."]}